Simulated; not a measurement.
{"material": "P4/mmm BaNb₄O₆(001) on P6₃mc BeO(10-10)", "family": "metals on semiconductors and insulators", "design": {"substrate": "BeO", "film": "BaNb4O6", "fit": 1}, "method": "One abrupt interface between two stoichiometric slabs in vacuum, at 0 K, with the film strained to the substrate. Indices are on the axes of each space group's standard setting. Each crystal was relaxed beforehand in r²SCAN+rVV10 in VASP. The learned potential PET-MAD ranked its faces and endings, and with D3 chose the arrangement, and but for magnetic metals and some other magnets set the film's thinning and inner displacements and each slab's far face, which DFT holds as they are. r²SCAN+rVV10 in our DFT code (PAW, 480 eV, dipole correction) relaxed up to 6 Å on each side of the interface, and the same atoms of each slab alone, for up to three pairs of endings. The values are those of the pair with the highest work of separation less the cost of its two cuts, which is the potential's less what the bare slabs gain in DFT. Band edges are those of the unstrained bulk crystals in HSE06, plus any spin–orbit shift from r²SCAN in VASP, lined up by the atoms' potentials in each slab's middle, and followed to the interface along any field there.", "check_against_measurements": {"summary": "The barriers were compared with published measurements on 249 pairs, whatever face was measured and with a pair's two barriers related by its measured gap, and were 0.45 eV off for electrons and 0.53 for holes (root mean square), with the largest misses on wide gaps. Their differences between two substrates under one metal beat predicting none, though for electrons only narrowly without the gaps of over 5 eV, but those between two metals on one substrate didn't: they were 0.44 eV off against 0.38, though 70% of those measured at 0.2 eV or more had the right sign. The works were compared with those of 62 pairs, mostly from liquid drops on ceramics or glass and then raised by 28% (the median by which the solid metals' calculated surface energies exceed their liquids' measured surface tensions), and were 0.76 J/m² too high on average, most of all on nitrides, SiC and diamond, and their differences were worse than predicting none (1.04 against 0.54 J/m²). The dipole is unchecked. Where two metals' barriers were calculated to differ by 0.65 eV or more, the measured difference was typically a third of that, so a ranking of metals is the calculation's, and may not hold in real contacts. The 25 electron barriers that were calculated at 0.6 eV or less, with 1.5 eV or more for holes, were 0.5 eV too low on average. About a fifth of the library was added after this comparison: most of its magnets, ordered alloys and semimetals, every crystal of over 24 atoms, and those with Pr, Nd or a noble gas. Eleven electron barriers with those metals, seven of them Cr's, were then 0.77 eV off, or 0.43 without Cr on BN, which was 2.2 eV too low. Three more were stopped unfinished.", "properties": {"electron barrier": {"bar": "missed, with an error in a change of substrate of 0.63 eV, against a bar of 0.40 and 1.31 for predicting no change", "least_change_taken_as_resolved": "0.65 eV"}, "hole barrier": {"bar": "missed, with an error in a change of substrate of 0.80 eV, against a bar of 0.40 and 1.71 for predicting no change", "least_change_taken_as_resolved": "0.8 eV"}}, "failed": {"a barrier's change between two metals on one substrate": "an error of 0.44 eV, against a bar of 0.40 and 0.38 for predicting no change", "work of separation": "an error in a change of 1.04 J/m², against a bar of 0.45 and 0.54 for predicting no change"}}, "known_limit": "Against measurements of liquid metals on crystals with a gap, this method's works of separation did worse than predicting no change. They are those of ideal, clean faces, and can be many times the measured ones, above all on diamond, SiC and nitrides.", "warnings": ["Nothing tests how far the two crystals would react in time, or whether this interface could be grown. Other faces, endings or oxygen contents can give very different values."], "substrate": {"formula": "BeO", "space_group": "P6_3mc", "lattice_lengths_A": [2.689, 2.689, 4.366], "face": "(10-10)", "cells_in_the_ending": 1, "outer_planes_before_relaxing": "BeO, BeO at 0.8 Å, BeO at 2.3 Å", "on_the_relaxed_bare_face": "each element's outermost atom lies at a depth of 0.0 Å for O and 0.2 Å for Be", "hse06_gap_eV": 9.59, "r2scan_rvv10_gap_without_spin_orbit_coupling_eV": 8.51, "spin_orbit_coupling_included": false, "bare_ionisation_energy_eV": 8.48, "bare_electron_affinity_eV": -1.11}, "film": {"formula": "BaNb4O6", "space_group": "P4/mmm", "lattice_lengths_A": [4.181, 4.181, 8.195], "face": "(001)", "cells_in_the_ending": 1, "outer_planes_before_relaxing": "BaO, NbO₂ at 2.0 Å", "on_the_relaxed_bare_face": "each element's outermost atom lies at a depth of 0.0 Å for O, 0.1 Å for Ba and 2.0 Å for Nb", "note": "The lattice lengths are the unstrained crystal's, and the bare levels the strained film's.", "bare_work_function_eV": 1.14}, "fit": "2 cells of BaNb₄O₆(001) on 3 of BeO(10-10), with [100] along [0001], in 35.2 Å² and 128 atoms; the film is strained by +4.4% and −3.5% in the plane and +0.0% along its normal", "values": {"electron_barrier_eV": 5.51, "hole_barrier_eV": 4.08, "work_of_separation_J_per_m2": 1.53, "shortest_distance_across_A": 1.73, "interface_dipole_eV": -3.26}, "standard_errors": {}, "definitions": {"electron_barrier_eV": "The substrate's conduction edge less the Fermi level.", "hole_barrier_eV": "The Fermi level less the substrate's valence edge.", "work_of_separation_J_per_m2": "The energy to part the interface into two relaxed slabs, with the film still strained.", "shortest_distance_across_A": "The shortest distance between an atom of the substrate and one of the film.", "interface_dipole_eV": "How far joining raises the film's levels against the substrate's, from where a common vacuum level puts them."}, "search": ["the learned potential PET-MAD, with D3's dispersion, relaxed 32 placings of 2 pairs of endings, and has a work of separation of 1.67 J/m² for this one", "BeO ends, before relaxing and in one cell of its face, in BeO, BeO at 0.8 Å, BeO at 2.3 Å", "BaNb₄O₆ ends, before relaxing and in one cell of its face, in BaO, NbO₂ at 2.0 Å"], "other_endings": ["in the same DFT with BaNb₄O₆ ending in NbO₂, Nb₂O at 2.1 Å, which ranks 0.14 J/m² behind: electron barrier 4.42 eV, hole barrier 5.17 eV, dipole −0.16 eV and work of separation 1.39 J/m², with a bare work function of 3.15 eV for BaNb₄O₆ and O–Be nearest across (its joined cell's furthest atom, of O, moved 0.24 Å)"], "bonding": "shortest distance across 1.73 Å (O–Be, the film's atom first); contacts within 1.17 times their covalent radii and 0.7 Å of both atoms' shortest: O–Be 5.7 per nm² at 1.73 Å, Ba–O 11.4 per nm² at 2.44–3.13 Å, Ba–Be 2.8 per nm² at 2.88 Å", "structure": {"cell_A": [[0.0, 4.366, 0.0], [-8.066, 0.0, 0.0], [0.0, 0.0, 44.8]], "symbols": "Be O Be O Be O Be O Be O Be O Be O Be O Be O Be O Be O Be O Be O Be O Be O Be O Be O Be O Be O Be O Be O Be O Be O Be O Be O Be O Be O Be O Be O Be O Be O Be O Be O Be O Be O Be O Be O Be O Be O Be O Be O Be O O O Nb Nb Nb O Nb O O Ba O O O Nb Nb Nb O Nb O O Ba O O O Nb Nb Nb O Nb O O Ba O O O Nb Nb Nb O Nb O O Ba O", "substrate_atoms": 84, "positions_from_the_learned_potential_A": [[-2.69, 4.23, 7.11], [-2.69, 2.74, 6.89], [-4.03, 2.2, 7.52], [-4.04, 0.54, 7.59], [-4.03, 4.35, 9.21], [-4.03, 2.72, 9.18], [-2.69, 2.19, 9.93], [-2.69, 0.54, 9.94], [-2.69, 4.37, 11.49], [-2.69, 2.72, 11.49], [-4.03, 2.18, 12.27], [-4.03, 0.53, 12.27], [-4.03, 4.37, 13.82], [-4.03, 2.72, 13.82], [-2.69, 2.18, 14.6], [-2.69, 0.53, 14.6], [-2.69, 4.37, 16.15], [-2.69, 2.72, 16.15], [-4.03, 2.18, 16.93], [-4.03, 0.53, 16.93], [-4.03, 0.0, 18.45], [-4.04, 2.72, 18.49], [-5.42, 2.17, 19.2], [-5.39, 0.54, 19.2], [-2.64, 0.01, 20.75], [-2.69, 2.73, 20.81], [-4.03, 2.07, 21.1], [-4.03, 0.59, 21.37], [-0.0, 4.23, 7.11], [-0.0, 2.74, 6.89], [-1.35, 2.2, 7.52], [-1.35, 0.54, 7.59], [-1.34, 4.35, 9.21], [-1.35, 2.72, 9.18], [-0.0, 2.19, 9.93], [-0.0, 0.54, 9.94], [-0.0, 4.37, 11.49], [-0.0, 2.72, 11.49], [-1.34, 2.18, 12.27], [-1.34, 0.53, 12.27], [-1.34, 4.37, 13.82], [-1.34, 2.72, 13.82], [-0.0, 2.18, 14.6], [-0.0, 0.53, 14.6], [-0.0, 4.37, 16.15], [-0.0, 2.72, 16.15], [-1.34, 2.18, 16.93], [-1.34, 0.53, 16.93], [-1.33, 0.0, 18.46], [-1.32, 2.72, 18.51], [-2.65, 2.18, 19.2], [-2.68, 0.54, 19.2], [-0.0, 0.0, 20.8], [-8.06, 2.71, 21.04], [-1.45, 2.1, 21.74], [-1.36, 0.53, 21.52], [-5.38, 4.23, 7.11], [-5.38, 2.74, 6.89], [-6.72, 2.2, 7.52], [-6.72, 0.54, 7.59], [-6.72, 4.35, 9.21], [-6.72, 2.72, 9.18], [-5.38, 2.19, 9.93], [-5.38, 0.54, 9.94], [-5.38, 4.37, 11.49], [-5.38, 2.72, 11.49], [-6.72, 2.18, 12.27], [-6.72, 0.53, 12.27], [-6.72, 4.37, 13.82], [-6.72, 2.72, 13.82], [-5.38, 2.18, 14.6], [-5.38, 0.53, 14.6], [-5.38, 4.37, 16.15], [-5.38, 2.72, 16.15], [-6.72, 2.18, 16.93], [-6.72, 0.53, 16.93], [-6.74, 0.0, 18.46], [-6.75, 2.72, 18.51], [-0.0, 2.17, 19.34], [-0.0, 0.53, 19.25], [-5.42, 0.01, 20.75], [-5.38, 2.74, 20.81], [-6.61, 2.1, 21.73], [-6.7, 0.53, 21.52], [-2.0, 4.35, 37.86], [-4.01, 2.17, 37.91], [-1.99, 2.19, 37.76], [-2.0, 4.34, 35.83], [-4.01, 2.17, 35.82], [-4.01, 4.36, 35.73], [-2.0, 2.18, 33.75], [-2.0, 4.36, 33.68], [-4.01, 2.17, 33.68], [-4.01, 4.36, 31.71], [-2.0, 2.18, 31.71], [-2.0, 4.36, 29.71], [-4.01, 2.18, 29.73], [-2.0, 2.18, 29.63], [-2.0, 4.34, 27.61], [-4.02, 2.18, 27.6], [-4.02, 4.36, 27.61], [-1.99, 2.19, 25.54], [-2.01, 0.01, 25.53], [-4.02, 2.15, 25.46], [-4.01, 4.26, 23.68], [-1.86, 2.32, 23.45], [-6.03, 4.35, 37.86], [-8.05, 2.17, 37.91], [-6.03, 2.19, 37.76], [-6.03, 4.34, 35.83], [-8.05, 2.17, 35.82], [-8.05, 4.36, 35.73], [-6.03, 2.18, 33.75], [-6.03, 4.36, 33.68], [-8.05, 2.17, 33.68], [-8.05, 4.36, 31.71], [-6.03, 2.18, 31.71], [-6.03, 4.36, 29.71], [-8.05, 2.18, 29.73], [-6.03, 2.18, 29.63], [-6.03, 4.34, 27.61], [-8.05, 2.18, 27.61], [-8.05, 4.36, 27.61], [-6.05, 2.19, 25.53], [-6.02, 0.01, 25.53], [-8.05, 2.17, 25.52], [-8.05, 4.35, 23.66], [-6.18, 2.32, 23.45]], "relaxed_positions_A": [[-2.69, 4.23, 7.11], [-2.69, 2.74, 6.89], [-4.03, 2.2, 7.52], [-4.04, 0.54, 7.59], [-4.03, 4.35, 9.21], [-4.03, 2.72, 9.18], [-2.69, 2.19, 9.93], [-2.69, 0.54, 9.94], [-2.69, 4.37, 11.49], [-2.69, 2.72, 11.49], [-4.03, 2.18, 12.27], [-4.03, 0.53, 12.27], [-4.03, 4.37, 13.82], [-4.03, 2.72, 13.82], [-2.69, 2.18, 14.6], [-2.69, 0.53, 14.6], [-2.69, 4.37, 16.15], [-2.69, 2.72, 16.15], [-4.03, 2.18, 16.93], [-4.03, 0.53, 16.93], [-4.03, 0.0, 18.47], [-4.04, 2.71, 18.48], [-5.42, 2.18, 19.22], [-5.39, 0.54, 19.2], [-2.64, 0.01, 20.77], [-2.69, 2.73, 20.81], [-4.03, 2.07, 21.14], [-4.03, 0.58, 21.38], [-0.0, 4.23, 7.11], [-0.0, 2.74, 6.89], [-1.35, 2.2, 7.52], [-1.35, 0.54, 7.59], [-1.34, 4.35, 9.21], [-1.35, 2.72, 9.18], [-0.0, 2.19, 9.93], [0.0, 0.54, 9.94], [0.0, 4.37, 11.49], [0.0, 2.72, 11.49], [-1.34, 2.18, 12.27], [-1.34, 0.53, 12.27], [-1.34, 4.37, 13.82], [-1.34, 2.72, 13.82], [0.0, 2.18, 14.6], [0.0, 0.53, 14.6], [0.0, 4.37, 16.15], [0.0, 2.72, 16.15], [-1.34, 2.18, 16.93], [-1.34, 0.53, 16.93], [-1.33, 0.0, 18.48], [-1.32, 2.72, 18.5], [-2.65, 2.18, 19.22], [-2.68, 0.54, 19.2], [-0.0, 0.0, 20.82], [-8.06, 2.71, 21.03], [-1.46, 2.1, 21.77], [-1.36, 0.53, 21.53], [-5.38, 4.23, 7.11], [-5.38, 2.74, 6.89], [-6.72, 2.2, 7.52], [-6.72, 0.54, 7.59], [-6.72, 4.35, 9.21], [-6.72, 2.72, 9.18], [-5.38, 2.19, 9.93], [-5.38, 0.54, 9.94], [-5.38, 4.37, 11.49], [-5.38, 2.72, 11.49], [-6.72, 2.18, 12.27], [-6.72, 0.53, 12.27], [-6.72, 4.37, 13.82], [-6.72, 2.72, 13.82], [-5.38, 2.18, 14.6], [-5.38, 0.53, 14.6], [-5.38, 4.37, 16.15], [-5.38, 2.72, 16.15], [-6.72, 2.18, 16.93], [-6.72, 0.53, 16.93], [-6.74, 0.01, 18.48], [-6.75, 2.72, 18.5], [0.0, 2.18, 19.37], [-0.0, 0.53, 19.26], [-5.42, 0.01, 20.77], [-5.38, 2.73, 20.81], [-6.6, 2.1, 21.77], [-6.7, 0.53, 21.52], [-2.0, 4.36, 37.86], [-4.02, 2.17, 37.91], [-2.0, 2.19, 37.77], [-2.0, 4.35, 35.84], [-4.02, 2.18, 35.82], [-4.02, 4.36, 35.74], [-2.0, 2.18, 33.76], [-2.0, 4.36, 33.68], [-4.02, 2.18, 33.68], [-4.02, 4.37, 31.71], [-2.0, 2.18, 31.71], [-2.01, 4.37, 29.71], [-4.02, 2.18, 29.73], [-2.0, 2.18, 29.63], [-2.0, 4.36, 27.62], [-4.02, 2.19, 27.61], [-4.02, 4.37, 27.6], [-1.99, 2.2, 25.56], [-2.01, 0.01, 25.53], [-4.02, 2.15, 25.48], [-4.02, 4.29, 23.73], [-1.87, 2.32, 23.44], [-6.04, 4.36, 37.86], [-8.05, 2.17, 37.91], [-6.03, 2.19, 37.77], [-6.03, 4.35, 35.84], [-8.05, 2.18, 35.82], [-8.05, 4.36, 35.74], [-6.04, 2.18, 33.76], [-6.03, 4.36, 33.68], [-8.05, 2.18, 33.68], [-8.05, 4.37, 31.71], [-6.04, 2.18, 31.71], [-6.04, 4.37, 29.71], [-8.05, 2.18, 29.73], [-6.04, 2.18, 29.63], [-6.04, 4.36, 27.62], [-8.05, 2.19, 27.62], [-8.05, 4.37, 27.61], [-6.05, 2.2, 25.55], [-6.03, 0.01, 25.53], [-8.05, 2.17, 25.53], [-8.06, 4.35, 23.7], [-6.18, 2.32, 23.44]], "largest_force_eV_per_A": 0.074}, "run_times": ["structure search with the learned potential PET-MAD and D3 (128 atoms): 260 s on 16 vCPUs (AMD EPYC).", "r²SCAN+rVV10 potentials and edges of a bulk crystal in our DFT code (4 atoms): 3 s on 16 vCPUs (AMD EPYC).", "HSE06 band edges of a bulk crystal in our DFT code (4 atoms): 4 s on 16 vCPUs (AMD EPYC).", "r²SCAN+rVV10 relaxation of a slab in our DFT code, 5 runs (44 to 128 atoms): 25 to 208 s each on 16 vCPUs (AMD EPYC).", "r²SCAN+rVV10 single point of a slab in our DFT code, 5 runs (44 to 128 atoms): 39 to 200 s each on 16 vCPUs (AMD EPYC, Intel Xeon)."]}